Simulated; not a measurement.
{"subject": "Diffusion of Au's own atoms along the Σ7 (321)[-111] symmetric tilt boundary of Au (fcc)", "series": ["Solutes and the host's own atoms diffusing along the Σ7 (321)[-111] symmetric tilt boundary of Au (fcc), in which the moving element changes", "Diffusion of the host's own atoms along grain boundaries of Au (fcc), in which the boundary changes", "Diffusion of the host's own atoms along the Σ7 (321)[-111] symmetric tilt boundary of metals, in which the host changes"], "method": "Plane-wave PAW r²SCAN, at a cutoff of 420 eV, with no spin–orbit coupling, zero-point energy, tunnelling or entropy. The periodic cell has 132 sites and one defect, 9.2 Å from its images. Its size is fixed, as are the atoms at its second boundary, 12.4 Å away. The perfect crystal's cell has 108 sites, and meshes that are about as dense. A learned potential proposed the defect's forms and the hops between them, some of several atoms at once, within about 4.5 Å of the boundary. An optimiser of ours then relaxed on r²SCAN's forces the forms that might be lowest, and the forms and saddles of the lowest routes, aiming at 0.03 eV/Å, on 4 k-points and with a Gaussian smearing of 0.25 eV. Those runs had no spin. Each relaxed hop was traced from end to end, in steps that move no atom by more than about 1 Å, so a short one may have no points but its ends and its top. No frequencies were calculated. Each energy is a single point on 24 k-points, with a search for lower electronic states, extrapolated from a smearing of 0.15 eV. There the program solves a few k-points and interpolates to the rest, and the search's trials take a coarser mesh. The other methods are such single points on r²SCAN's deciding structures, on 24 k-points, scaled to their own volume of Au: PBEsol (330 eV, lengths × 0.9893) and RPBE (330 eV, lengths × 1.0183). Lengths, charges and moments are r²SCAN's. A route is a chain of hops that carries the defect on without end, at least partly along the named direction, and its migration barrier is its highest point over that defect's lowest form. An activation energy adds the cost of forming that defect, with the host's atoms taken from or given to the perfect crystal.", "known_errors": "In random cases without a gap, a second search, twice as hard and on another potential, changed the easiest direction's value by 0.03 eV on average (2% of the mean value), and by over 0.1 eV in 4 of 32, and the other direction's by 0.02 eV on average (1% of the mean value), and by over 0.1 eV in 3 of 32. In tests, mostly of metals' grain boundaries, a new search in a cell of about twice the area changed the easiest direction's value by 0.15 eV on average (8% of the mean value), and by over 0.1 eV in 7 of 12, and the other direction's by 0.13 eV on average (6% of the mean value), and by over 0.1 eV in 3 of 11. One ordered boundary or interface at 0 K isn't a real one, which is more disordered and has many routes.", "lab_check": "This sort missed its lab check, of activation energies in metals. Differences between guests in one metal were off by 0.41 eV, or 148% of their measured size. Differences between metals' self-diffusion were off by 0.50 eV, or 54% of their measured size. Most guests' measurements are of the triple product, which includes segregation, and were compared with the route's top over the guest in the perfect crystal. The median of three of our higher-energy boundaries stood for a polycrystal. Each was taken in its easiest direction, though a real polycrystal needs the harder ones too.", "clean_boundary": {"method": "r²SCAN", "crystal": "fcc", "sigma": 7, "disorientation_deg": 38.21, "energy_J_m2": 0.347, "excess_volume_A": 0.29, "work_of_separation_J_m2": 1.75, "roomiest_hole_radius_A": 2.3, "roomiest_hole_radius_in_the_bulk_A": 2.06, "repeat_in_coincidence_cells": 1, "found_by": "A search of 2,826 trials on interatomic potentials, ranked by the learned PET-MAD, varied the grains' slide, the boundary's number of atoms and its repeat, at the crystal's composition. r²SCAN relaxed the lowest candidates, and this is the lowest of those that ended soundly, or the simplest that ties with it."}, "doubts": ["Some of these results are doubtful; see the notes after them."], "in_the_perfect_crystal": [{"defect": "the Au vacancy", "searched": {"PET-MAD": {"starts": 5, "forms": 1, "paths": 1}, "r²SCAN": {"forms": 1, "paths": 1}}, "forms": [{"form": "A", "emptiest_Au_site_before_it_was_emptied": {"neighbours_A": {"Au": [2.92, 2.92, 2.92, 2.92, 2.92, 2.92, 2.92, 2.92, 2.92, 2.92, 2.92, 2.92]}, "next_atom_beyond_those_A": 4.12, "Voronoi_volume_A3": 17.5}, "nearest_atom_to_that_site_now_A": 2.85, "over_the_lowest_form_eV": {"r²SCAN": 0.0}}], "formation_energy_eV": {"r²SCAN": 0.43, "PBEsol": 0.62, "RPBE": 0.3}, "main_hops": [{"hop": 1, "between_forms": ["A", "A"], "atoms_that_move_A": [["Au", 2.79]], "Au_at_the_top": {"neighbours_A": {"Au": [2.68, 2.68, 2.68, 2.68, 3.12, 3.12, 3.12, 3.13]}, "next_atom_beyond_those_A": 3.8, "Voronoi_volume_A3": 21.7, "Bader_charge_e": -0.0}, "top_over_its_two_ends_eV": {"r²SCAN": [0.51, 0.51]}, "top_over_the_lowest_form_eV": {"r²SCAN": 0.51}}], "lowest_route_in_any_direction": {"hops_in_a_repeat": 1, "repeat_A": 2.91, "highest_hop": 1, "migration_barrier_eV": {"r²SCAN": 0.51, "PBEsol": 0.67, "RPBE": 0.46}}}, {"defect": "the Au interstitial", "searched": {"PET-MAD": {"starts": 36, "forms": 2, "paths": 119}, "r²SCAN": {"forms": 1, "paths": 1, "further_tops_looked_at": 4}}, "forms": [{"form": "A", "Au_atom_farthest_off_a_site": {"neighbours_A": {"Au": [2.51, 2.61, 2.61, 2.61, 2.61, 2.82, 3.06, 3.08, 3.09, 3.1]}, "next_atom_beyond_those_A": 4.07, "Voronoi_volume_A3": 16.1, "from_the_nearest_Au_site_A": 1.3, "Bader_charge_e": -0.06}, "host_atoms_well_off_their_sites": 2, "over_the_lowest_form_eV": {"r²SCAN": 0.0}}], "formation_energy_eV": {"r²SCAN": 3.18, "PBEsol": 3.86, "RPBE": 2.76}, "main_hops": [{"hop": 1, "between_forms": ["A", "A"], "atoms_that_move_A": [["Au", 1.21], ["Au", 0.97], ["Au", 0.96]], "Au_at_the_top": {"neighbours_A": {"Au": [2.54, 2.56, 2.59, 2.6, 2.63, 2.67]}, "next_atom_beyond_those_A": 3.13, "Voronoi_volume_A3": 16.3, "Bader_charge_e": -0.05}, "top_over_its_two_ends_eV": {"r²SCAN": [0.01, 0.01]}, "top_over_the_lowest_form_eV": {"r²SCAN": 0.01}}], "lowest_route_in_any_direction": {"hops_in_a_repeat": 2, "repeat_A": 4.12, "highest_hop": 1, "migration_barrier_eV": {"r²SCAN": 0.01, "PBEsol": 0.03, "RPBE": 0.02}}}], "at_the_boundary": [{"defect": "the Au vacancy", "searched": {"PET-MAD": {"starts": 40, "forms": 10, "paths": 63}, "r²SCAN": {"forms": 8, "paths": 5, "further_tops_looked_at": 7}}, "forms": [{"form": "A", "emptiest_Au_site_before_it_was_emptied": {"height_A": 0.6, "neighbours_A": {"Au": [2.72, 2.79, 2.79, 2.8, 2.82, 2.82, 2.82, 2.84, 2.91]}, "next_atom_beyond_those_A": 3.77, "Voronoi_volume_A3": 18.0}, "nearest_atom_to_that_site_now_A": 1.81, "host_atoms_well_off_their_sites": 1, "over_the_lowest_form_eV": {"r²SCAN": 0.0}}, {"form": "B", "emptiest_Au_site_before_it_was_emptied": {"height_A": 0.6, "neighbours_A": {"Au": [2.72, 2.79, 2.79, 2.8, 2.82, 2.82, 2.82, 2.84, 2.91]}, "next_atom_beyond_those_A": 3.77, "Voronoi_volume_A3": 18.0}, "nearest_atom_to_that_site_now_A": 1.94, "host_atoms_well_off_their_sites": 1, "over_the_lowest_form_eV": {"r²SCAN": 0.09}}, {"form": "C", "emptiest_Au_site_before_it_was_emptied": {"height_A": 1.0, "neighbours_A": {"Au": [2.72, 2.79, 2.8, 2.87, 2.87, 2.88, 2.9, 2.99, 3.0, 3.15]}, "next_atom_beyond_those_A": 3.52, "Voronoi_volume_A3": 18.9}, "nearest_atom_to_that_site_now_A": 2.3, "over_the_lowest_form_eV": {"r²SCAN": 0.15}}, {"form": "D", "emptiest_Au_site_before_it_was_emptied": {"height_A": 4.83, "neighbours_A": {"Au": [2.88, 2.88, 2.89, 2.89, 2.9, 2.91, 2.92, 2.93, 2.93, 2.94, 2.94, 2.97]}, "next_atom_beyond_those_A": 4.1, "Voronoi_volume_A3": 17.5}, "nearest_atom_to_that_site_now_A": 2.79, "over_the_lowest_form_eV": {"r²SCAN": 0.15}}, {"form": "E", "emptiest_Au_site_before_it_was_emptied": {"height_A": 3.25, "neighbours_A": {"Au": [2.82, 2.87, 2.87, 2.87, 2.88, 2.89, 2.89, 2.91, 2.93, 2.95, 2.96, 3.08]}, "next_atom_beyond_those_A": 4.06, "Voronoi_volume_A3": 17.4}, "nearest_atom_to_that_site_now_A": 2.69, "over_the_lowest_form_eV": {"r²SCAN": 0.17}}, {"form": "F", "emptiest_Au_site_before_it_was_emptied": {"height_A": 2.65, "neighbours_A": {"Au": [2.82, 2.82, 2.86, 2.87, 2.88, 2.89, 2.91, 2.93, 2.93, 2.96, 2.97]}, "next_atom_beyond_those_A": 3.86, "Voronoi_volume_A3": 18.1}, "nearest_atom_to_that_site_now_A": 2.63, "over_the_lowest_form_eV": {"r²SCAN": 0.23}}], "formation_energy_eV": {"r²SCAN": 0.33, "PBEsol": 0.37, "RPBE": 0.24}, "main_hops": [{"hop": 1, "between_forms": ["A", "C"], "atoms_that_move_A": [["Au", 1.4]], "Au_at_the_top": {"height_A": 0.32, "neighbours_A": {"Au": [2.75, 2.78, 2.79, 2.81, 2.81, 2.94, 3.14, 3.2, 3.38, 3.41, 3.47]}, "next_atom_beyond_those_A": 3.99, "Voronoi_volume_A3": 21.1, "Bader_charge_e": -0.01}, "top_over_its_two_ends_eV": {"r²SCAN": [0.15, 0.01]}, "top_over_the_lowest_form_eV": {"r²SCAN": 0.15}}, {"hop": 2, "between_forms": ["A", "C"], "atoms_that_move_A": [["Au", 1.99], ["Au", 0.9]], "Au_at_the_top": {"height_A": 0.55, "neighbours_A": {"Au": [2.69, 2.73, 2.78, 2.79, 2.81, 3.0, 3.19, 3.3]}, "next_atom_beyond_those_A": 3.44, "Voronoi_volume_A3": 21.3, "Bader_charge_e": -0.01}, "top_over_its_two_ends_eV": {"r²SCAN": [0.2, 0.06]}, "top_over_the_lowest_form_eV": {"r²SCAN": 0.2}}, {"hop": 3, "between_forms": ["A", "C"], "atoms_that_move_A": [["Au", 2.64], ["Au", 0.93]], "Au_at_the_top": {"height_A": 0.53, "neighbours_A": {"Au": [2.67, 2.73, 2.74, 2.88, 2.9, 2.93]}, "next_atom_beyond_those_A": 3.28, "Voronoi_volume_A3": 20.9, "Bader_charge_e": -0.01}, "top_over_its_two_ends_eV": {"r²SCAN": [0.37, 0.22]}, "top_over_the_lowest_form_eV": {"r²SCAN": 0.37}}], "lowest_route_along_[-111]": {"hops_in_a_repeat": 4, "repeat_A": {"[-111]": 7.14, "[1-45]": 0.0}, "highest_hop": 2, "migration_barrier_eV": {"r²SCAN": 0.2, "PBEsol": 0.26, "RPBE": 0.16}}, "lowest_route_along_[1-45]": {"hops_in_a_repeat": 2, "repeat_A": {"[-111]": 2.38, "[1-45]": 4.46}, "highest_hop": 3, "migration_barrier_eV": {"r²SCAN": 0.37, "PBEsol": 0.44, "RPBE": 0.35}}}, {"defect": "the Au interstitial", "searched": {"PET-MAD": {"starts": 88, "forms": 5, "paths": 62}, "r²SCAN": {"forms": 1, "paths": 2, "further_tops_looked_at": 2}}, "forms": [{"form": "A", "Au_atom_farthest_off_a_site": {"height_A": 0.58, "neighbours_A": {"Au": [2.63, 2.67, 2.69, 2.7, 2.76, 2.79, 2.79, 2.82, 2.86]}, "next_atom_beyond_those_A": 3.41, "Voronoi_volume_A3": 16.4, "from_the_nearest_Au_site_A": 2.17, "Bader_charge_e": -0.04}, "host_atoms_well_off_their_sites": 1, "over_the_lowest_form_eV": {"r²SCAN": 0.0}}], "formation_energy_eV": {"r²SCAN": 0.66, "PBEsol": 0.79, "RPBE": 0.55}, "main_hops": [{"hop": 1, "between_forms": ["A", "A"], "atoms_that_move_A": [["Au", 2.6], ["Au", 2.27]], "Au_at_the_top": {"height_A": 0.42, "neighbours_A": {"Au": [2.65, 2.69, 2.7, 2.71, 2.73, 2.76, 2.81, 2.92, 2.94, 3.27]}, "next_atom_beyond_those_A": 3.71, "Voronoi_volume_A3": 16.8, "Bader_charge_e": -0.03}, "top_over_its_two_ends_eV": {"r²SCAN": [0.33, 0.33]}, "top_over_the_lowest_form_eV": {"r²SCAN": 0.33}}, {"hop": 2, "between_forms": ["A", "A"], "atoms_that_move_A": [["Au", 2.59], ["Au", 2.4], ["Au", 2.18]], "Au_at_the_top": {"height_A": 1.69, "neighbours_A": {"Au": [2.64, 2.69, 2.69, 2.76, 2.81, 2.81, 2.85, 2.94]}, "next_atom_beyond_those_A": 3.34, "Voronoi_volume_A3": 18.5, "Bader_charge_e": -0.02}, "top_over_its_two_ends_eV": {"r²SCAN": [0.38, 0.38]}, "top_over_the_lowest_form_eV": {"r²SCAN": 0.38}}], "lowest_route_along_[-111]": {"hops_in_a_repeat": 2, "repeat_A": {"[-111]": 7.14, "[1-45]": 0.0}, "highest_hop": 1, "migration_barrier_eV": {"r²SCAN": 0.33, "PBEsol": 0.42, "RPBE": 0.29}}, "lowest_route_along_[1-45]": {"hops_in_a_repeat": 1, "repeat_A": {"[-111]": 4.76, "[1-45]": 4.46}, "highest_hop": 2, "migration_barrier_eV": {"r²SCAN": 0.38, "PBEsol": 0.55, "RPBE": 0.34}}}], "result": {"in the perfect crystal": {"carried_in_r²SCAN_by": "the Au vacancy", "activation_energy_eV": {"r²SCAN": 0.94, "PBEsol": 1.29, "RPBE": 0.76}}, "along [-111]": {"carried_in_r²SCAN_by": "the Au vacancy", "activation_energy_eV": {"r²SCAN": 0.53, "PBEsol": 0.63, "RPBE": 0.4}}, "along [1-45]": {"carried_in_r²SCAN_by": "the Au vacancy", "activation_energy_eV": {"r²SCAN": 0.7, "PBEsol": 0.81, "RPBE": 0.59}}, "easiest_direction_less_the_perfect_crystal_eV": {"r²SCAN": -0.41, "PBEsol": -0.66, "RPBE": -0.36}, "agreement": "The methods agree on the sign. In r²SCAN, PBEsol and RPBE the activation energy is lower along the boundary. They span 0.30 eV, or 45% of the largest.", "log10_rates": {"about": "The common logarithm of (kT/h) exp(−E/kT), per second, with that activation energy as E. The prefactor is assumed, and entropies and correlation are left out, so it may be off by a few powers of ten.", "at_100_C": {"easiest direction": {"r²SCAN": 5.7, "PBEsol": 4.4, "RPBE": 7.5, "spread": 3.1}, "perfect crystal": {"r²SCAN": 0.2, "PBEsol": -4.5, "RPBE": 2.6, "spread": 7.1}}, "at_400_C": {"easiest direction": {"r²SCAN": 9.2, "PBEsol": 8.4, "RPBE": 10.2, "spread": 1.8}, "perfect crystal": {"r²SCAN": 6.1, "PBEsol": 3.5, "RPBE": 7.5, "spread": 4.0}}}}, "structures": {"of": "the Au vacancy, at the boundary, relaxed in r²SCAN", "cell_A": [[9.5251, -4.4549, 0.0], [2.3813, 8.9099, 0.0], [0.0, 0.0, 24.8377]], "boundary_at_z_A": 12.42, "symbols": "Au Au Au Au Au Au Au Au Au Au Au Au Au Au Au Au Au Au Au Au Au Au Au Au Au Au Au Au Au Au Au Au Au Au Au Au Au Au Au Au Au Au Au Au Au Au Au Au Au Au Au Au Au Au Au Au Au Au Au Au Au Au Au Au Au Au Au Au Au Au Au Au Au Au Au Au Au Au Au Au Au Au Au Au Au Au Au Au Au Au Au Au Au Au Au Au Au Au Au Au Au Au Au Au Au Au Au Au Au Au Au Au Au Au Au Au Au Au Au Au Au Au Au Au Au Au Au Au Au Au Au", "lowest_form_A": [[4.02, 5.6, 0.6], [1.84, 7.3, 1.0], [1.71, 4.18, 1.45], [-1.86, 4.18, 23.39], [0.65, 2.84, 23.84], [0.44, 5.6, 24.24], [11.16, 5.6, 0.6], [8.98, 7.3, 1.0], [8.85, 4.18, 1.45], [5.28, 4.18, 23.39], [7.79, 2.84, 23.84], [7.59, 5.6, 24.24], [8.78, 10.05, 0.6], [6.6, 11.75, 1.0], [6.47, 8.64, 1.45], [2.9, 8.64, 23.39], [5.41, 7.3, 23.84], [5.21, 10.05, 24.24], [-0.6, 5.85, 2.02], [-0.59, 3.07, 2.66], [4.16, 4.63, 3.26], [1.78, 6.19, 3.7], [1.79, 3.34, 4.29], [-0.58, 4.96, 4.86], [-0.6, 2.09, 5.42], [1.77, 8.12, 5.97], [1.78, 5.27, 6.5], [1.78, 2.41, 7.08], [-0.6, 3.99, 7.62], [4.13, 5.59, 8.2], [1.76, 7.18, 8.76], [1.8, 4.28, 9.33], [-0.59, 5.87, 9.79], [-0.55, 3.1, 10.41], [4.16, 4.7, 11.06], [1.72, 6.07, 11.49], [-1.49, 3.18, 13.02], [1.04, 1.97, 12.64], [0.8, 4.65, 13.72], [3.1, 3.11, 14.25], [3.01, 5.88, 14.99], [-1.74, 4.24, 15.64], [0.69, 2.72, 15.92], [0.63, 5.55, 16.62], [2.99, 3.98, 17.17], [3.02, 6.83, 17.78], [0.63, 0.81, 18.33], [0.63, 3.65, 18.84], [0.62, 6.52, 19.4], [3.01, 4.94, 19.97], [-1.75, 3.34, 20.55], [0.61, 1.73, 21.13], [0.62, 4.63, 21.58], [2.99, 3.07, 22.17], [2.98, 5.86, 22.82], [6.54, 5.86, 2.02], [6.55, 3.07, 2.66], [11.31, 4.63, 3.26], [8.92, 6.2, 3.7], [8.93, 3.34, 4.27], [6.55, 4.96, 4.85], [6.53, 2.09, 5.42], [8.92, 8.13, 5.98], [8.91, 5.29, 6.47], [8.92, 2.41, 7.03], [6.5, 4.0, 7.6], [11.28, 5.6, 8.15], [8.89, 7.24, 8.76], [8.9, 4.34, 9.17], [6.49, 5.9, 9.81], [6.51, 3.07, 10.36], [11.29, 4.75, 10.93], [8.78, 6.14, 11.44], [9.02, 3.35, 11.8], [5.7, 3.34, 12.98], [7.78, 1.51, 13.39], [7.9, 4.78, 13.9], [10.16, 3.0, 14.37], [10.24, 5.81, 15.06], [5.39, 4.31, 15.61], [7.79, 2.71, 16.06], [7.77, 5.58, 16.67], [10.15, 3.94, 17.22], [10.18, 6.83, 17.79], [7.78, 0.8, 18.33], [7.77, 3.65, 18.87], [7.76, 6.53, 19.42], [10.16, 4.94, 19.98], [5.39, 3.34, 20.56], [7.76, 1.73, 21.13], [7.76, 4.63, 21.58], [10.14, 3.07, 22.17], [10.13, 5.86, 22.81], [4.17, 10.31, 2.02], [4.17, 7.52, 2.67], [8.93, 9.09, 3.26], [6.54, 10.65, 3.7], [6.55, 7.8, 4.28], [4.17, 9.41, 4.86], [4.15, 6.54, 5.43], [6.53, 12.58, 5.98], [6.54, 9.74, 6.49], [6.53, 6.87, 7.05], [4.13, 8.44, 7.62], [8.91, 10.06, 8.18], [6.51, 11.66, 8.81], [6.52, 8.84, 9.21], [4.11, 10.34, 9.84], [4.14, 7.5, 10.43], [9.03, 9.21, 11.01], [6.21, 10.79, 11.6], [6.68, 7.96, 11.81], [3.11, 7.94, 13.0], [5.31, 6.13, 13.33], [5.41, 9.2, 13.94], [7.81, 7.54, 14.36], [7.79, 10.31, 15.04], [3.03, 8.77, 15.63], [5.41, 7.18, 16.06], [5.39, 10.06, 16.67], [7.76, 8.42, 17.23], [7.78, 11.31, 17.79], [5.38, 5.26, 18.33], [5.38, 8.11, 18.87], [5.38, 10.99, 19.4], [7.78, 9.41, 19.98], [3.0, 7.79, 20.55], [5.37, 6.18, 21.14], [5.38, 9.09, 21.58], [7.76, 7.52, 22.17], [7.75, 10.32, 22.82]], "top_of_the_easiest_route_A": [[4.02, 5.6, 0.6], [1.84, 7.3, 1.0], [1.71, 4.18, 1.45], [-1.86, 4.18, 23.39], [0.65, 2.84, 23.84], [0.44, 5.6, 24.24], [11.16, 5.6, 0.6], [8.98, 7.3, 1.0], [8.85, 4.18, 1.45], [5.28, 4.18, 23.39], [7.79, 2.84, 23.84], [7.59, 5.6, 24.24], [8.78, 10.05, 0.6], [6.6, 11.75, 1.0], [6.47, 8.64, 1.45], [2.9, 8.64, 23.39], [5.41, 7.3, 23.84], [5.21, 10.05, 24.24], [-0.59, 5.86, 2.02], [-0.58, 3.07, 2.66], [4.18, 4.63, 3.25], [1.8, 6.19, 3.7], [1.81, 3.34, 4.27], [-0.55, 4.95, 4.86], [-0.58, 2.09, 5.42], [1.8, 8.11, 5.96], [1.81, 5.26, 6.52], [1.84, 2.41, 7.02], [-0.55, 3.97, 7.64], [4.18, 5.58, 8.16], [1.84, 7.15, 8.8], [1.85, 4.22, 9.3], [-0.52, 5.84, 9.79], [-0.45, 3.1, 10.54], [4.31, 4.8, 10.92], [1.77, 5.87, 11.53], [-1.75, 3.39, 13.02], [0.54, 1.8, 13.18], [0.66, 4.65, 13.81], [2.96, 3.1, 14.56], [2.94, 5.89, 15.01], [-1.82, 4.31, 15.64], [0.54, 2.73, 16.06], [0.58, 5.57, 16.66], [2.95, 4.0, 17.25], [2.97, 6.86, 17.78], [0.58, 0.82, 18.34], [0.57, 3.66, 18.87], [0.58, 6.54, 19.41], [2.99, 4.96, 19.98], [-1.79, 3.34, 20.56], [0.59, 1.73, 21.14], [0.6, 4.63, 21.58], [2.98, 3.08, 22.18], [2.98, 5.86, 22.82], [6.55, 5.86, 2.01], [6.56, 3.06, 2.66], [11.33, 4.63, 3.26], [8.94, 6.19, 3.69], [8.96, 3.34, 4.27], [6.58, 4.95, 4.84], [6.56, 2.09, 5.42], [8.96, 8.13, 5.97], [8.94, 5.28, 6.47], [8.97, 2.4, 7.03], [6.55, 4.0, 7.61], [11.32, 5.6, 8.13], [8.99, 7.23, 8.75], [8.97, 4.31, 9.16], [6.59, 5.94, 9.75], [6.64, 3.13, 10.45], [11.42, 4.77, 10.87], [8.88, 6.08, 11.4], [9.22, 3.32, 11.8], [5.38, 3.25, 12.94], [7.65, 1.7, 13.35], [7.76, 4.7, 13.79], [10.1, 3.01, 14.42], [10.11, 5.83, 14.95], [5.36, 4.33, 15.59], [7.71, 2.73, 16.07], [7.73, 5.58, 16.63], [10.09, 3.98, 17.21], [10.11, 6.84, 17.77], [7.73, 0.81, 18.34], [7.73, 3.66, 18.86], [7.73, 6.53, 19.41], [10.13, 4.95, 19.98], [5.36, 3.35, 20.56], [7.74, 1.74, 21.14], [7.74, 4.63, 21.58], [10.12, 3.07, 22.18], [10.12, 5.86, 22.82], [4.17, 10.31, 2.02], [4.18, 7.52, 2.66], [8.95, 9.09, 3.26], [6.56, 10.64, 3.7], [6.58, 7.8, 4.27], [4.2, 9.41, 4.85], [4.18, 6.53, 5.42], [6.58, 12.57, 5.97], [6.58, 9.74, 6.5], [6.58, 6.87, 7.01], [4.18, 8.42, 7.59], [8.97, 10.09, 8.17], [6.62, 11.64, 8.86], [6.62, 8.83, 9.22], [4.21, 10.31, 9.72], [4.24, 7.58, 10.44], [9.03, 9.27, 10.92], [5.24, 11.54, 11.87], [6.76, 7.93, 11.82], [3.03, 7.84, 12.97], [5.27, 6.13, 13.31], [5.34, 9.25, 13.81], [7.67, 7.49, 14.42], [7.7, 10.29, 15.02], [2.96, 8.81, 15.6], [5.32, 7.2, 16.05], [5.33, 10.03, 16.69], [7.7, 8.43, 17.23], [7.73, 11.32, 17.78], [5.36, 5.27, 18.32], [5.34, 8.11, 18.87], [5.34, 10.99, 19.42], [7.75, 9.41, 19.98], [2.98, 7.8, 20.56], [5.36, 6.19, 21.14], [5.36, 9.09, 21.59], [7.74, 7.53, 22.18], [7.74, 10.32, 22.82]]}, "notes_on_the_results": {"doubts": ["For the Au interstitial, at the boundary: its highest hop along [1-45] moves 3 atoms at once, by 7.2 Å in all, in a cell only 9.2 Å wide, so its barrier may depend on that width."]}, "run_times": ["search for forms and paths on the learned potential PET-MAD, 2 runs (131 to 133 atoms): 296 to 715 s each on 16 vCPUs (Intel Xeon).", "r²SCAN relaxations of forms, paths and saddles in the DFT code, 24 runs (107 to 133 atoms): 113 to 4,411 s each on 8 vCPUs (AMD EPYC, Intel Xeon).", "search for forms and paths on the learned potential PET-MAD, 13 runs (107 to 133 atoms): 3 to 1,087 s each on 8 vCPUs (AMD EPYC, Intel Xeon).", "r²SCAN single point, with a search for lower electronic states, in the DFT code, 18 runs (107 to 133 atoms): 28 to 40 s each on one H200.", "PBEsol stresses of the perfect crystal, for its lattice, in the DFT code (1 atoms): 5 s on 16 vCPUs (AMD EPYC).", "PBEsol single point, with a search for lower electronic states, in the DFT code, 13 runs (107 to 133 atoms): 17 to 27 s each on one H200.", "RPBE stresses of the perfect crystal, for its lattice, in the DFT code (1 atoms): 8 s on 16 vCPUs (AMD EPYC).", "RPBE single point, with a search for lower electronic states, in the DFT code, 13 runs (107 to 133 atoms): 12 to 25 s each on one H200."]}